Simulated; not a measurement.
{"material": "Pmc2₁ AlInN₂(110) [wurtzite (10-10)] on Pnma Ca₂GeO₄(100)", "family": "junctions of semiconductors and insulators", "design": {"substrate": "Ca2GeO4", "film": "AlInN2", "fit": 1}, "method": "One abrupt interface between two stoichiometric slabs in vacuum, at 0 K, with the film strained to the substrate. Indices are on the axes of each space group's standard setting. Each crystal was relaxed beforehand in r²SCAN+rVV10 in VASP. The learned potential PET-MAD ranked its faces and endings, and with D3 chose the arrangement, and but for magnetic metals and some other magnets set the film's thinning and inner displacements and each slab's far face, which DFT holds as they are. r²SCAN+rVV10 in our DFT code (PAW, 480 eV, dipole correction) relaxed up to 6 Å on each side of the interface, and the same atoms of each slab alone, for up to three pairs of endings. The values are those of the pair with the highest work of separation less the cost of its two cuts, which is the potential's less what the bare slabs gain in DFT. Band edges are those of the unstrained bulk crystals in HSE06, plus any spin–orbit shift from r²SCAN in VASP, lined up by the atoms' potentials in each slab's middle, and followed to the interface along any field there.", "check_against_measurements": {"summary": "The valence offsets were compared with published measurements on 103 pairs, whatever face was measured, and the conduction offsets on 40, many of them derived from measured gaps. They were 0.91 and 0.93 eV off (root mean square). Half of the valence offsets were within 0.38 eV, but 19 missed by over 1 eV, and the worst by 3.9 eV. Sorted afterwards, those with a face that is said to be made neutral by a partly filled plane, or with a warning of a field, did no better than predicting no change, and those with a gap of over 6 eV were about 1.2 eV off. The work and the dipole are unchecked. About a fifth of the library was added after this comparison: most of its magnets, ordered alloys and semimetals, every crystal of over 24 atoms, and those with Pr, Nd or a noble gas.", "properties": {"valence offset": {"bar": "missed, with a mean error in a change of 0.92 eV, against a bar of 0.35 and 1.76 for predicting no change", "least_change_taken_as_resolved": "0.95 eV"}, "conduction offset": {"bar": "missed, with a mean error in a change of 0.70 eV, against a bar of 0.35 and 1.42 for predicting no change", "least_change_taken_as_resolved": "0.95 eV"}}}, "warnings": ["Only those faces of Ca₂GeO₄ that have small cells were tried, so it may have one of lower energy.", "AlInN₂ is a small ordered cell, which stands for a crystal whose mixed atoms are usually disordered. Its gap and band edges may differ from a random one's by a few tenths of an eV.", "Nothing tests how far the two crystals would react in time, or whether this interface could be grown. Other faces, endings or oxygen contents can give very different values."], "substrate": {"formula": "Ca2GeO4", "space_group": "Pnma", "lattice_lengths_A": [11.354, 6.769, 5.237], "face": "(100)", "cells_in_the_ending": 1, "outer_planes_before_relaxing": "Ca, O₂ at 0.6 Å, GeO at 1.4 Å, O at 2.0 Å", "on_the_relaxed_bare_face": "each element's outermost atom lies at a depth of 0.0 Å for Ca, 0.4 Å for O and 1.1 Å for Ge", "hse06_gap_eV": 5.45, "r2scan_rvv10_gap_without_spin_orbit_coupling_eV": 4.23, "spin_orbit_coupling_included": true, "bare_ionisation_energy_eV": 5.59, "bare_electron_affinity_eV": 0.14}, "film": {"formula": "AlInN2", "space_group": "Pmc2_1", "lattice_lengths_A": [3.288, 5.762, 5.368], "face": "(110)", "cells_in_the_ending": 1, "outer_planes_before_relaxing": "AlInN₂, AlInN₂ at 1.0 Å, AlInN₂ at 2.9 Å", "on_the_relaxed_bare_face": "each element's outermost atom lies at a depth of 0.0 Å for N, 0.0 Å for In and 0.3 Å for Al", "note": "The lattice lengths are the unstrained crystal's, and the bare levels the strained film's.", "hse06_gap_eV": 2.51, "r2scan_rvv10_gap_without_spin_orbit_coupling_eV": 1.75, "spin_orbit_coupling_included": true, "bare_ionisation_energy_eV": 6.06, "bare_electron_affinity_eV": 3.55}, "fit": "1 cell of AlInN₂(110) on 1 of Ca₂GeO₄(100), with [001] along [001], in 35.5 Å² and 112 atoms; the film is strained by +2.0% and −2.4% in the plane and +0.1% along its normal", "values": {"valence_offset_eV": 1.99, "conduction_offset_eV": -0.94, "work_of_separation_J_per_m2": 2.09, "shortest_distance_across_A": 1.91, "interface_dipole_eV": 2.47, "alignment": "straddling (type I), with the lower conduction edge in AlInN₂ and the higher valence edge in AlInN₂"}, "standard_errors": {}, "definitions": {"valence_offset_eV": "The film's valence edge less the substrate's.", "conduction_offset_eV": "The film's conduction edge less the substrate's.", "work_of_separation_J_per_m2": "The energy to part the interface into two relaxed slabs, with the film still strained.", "shortest_distance_across_A": "The shortest distance between an atom of the substrate and one of the film.", "interface_dipole_eV": "How far joining raises the film's levels against the substrate's, from where a common vacuum level puts them."}, "search": ["the learned potential PET-MAD, with D3's dispersion, relaxed 32 placings, and has a work of separation of 2.10 J/m² for this one", "Ca₂GeO₄ ends, before relaxing and in one cell of its face, in Ca, O₂ at 0.6 Å, GeO at 1.4 Å, O at 2.0 Å", "AlInN₂ ends, before relaxing and in one cell of its face, in AlInN₂, AlInN₂ at 1.0 Å, AlInN₂ at 2.9 Å", "AlInN₂'s indices are on its ordered cell's axes, and its (110) is the (10-10) face of its parent wurtzite"], "other_endings": [], "bonding": "shortest distance across 1.91 Å (Al–O, the film's atom first); contacts within 1.17 times their covalent radii and 0.7 Å of both atoms' shortest: Al–O 2.8 per nm² at 1.91 Å, In–O 2.8 per nm² at 2.19 Å, N–Ca 8.5 per nm² at 2.45–2.54 Å, Al–Ca 2.8 per nm² at 2.66 Å", "structure": {"cell_A": [[5.237, 0.0, 0.0], [0.0, 6.769, 0.0], [0.0, 0.0, 56.0]], "symbols": "Ca O O Ge O O Ca Ca O O Ge O O Ca Ca O O Ge O O Ca Ca O O Ge O O Ca Ca O O Ge O O Ca Ca O O Ge O O Ca Ca O O Ge O O Ca Ca O O Ge O O Ca N In Al N N Al In N N In Al N N Al In N N In Al N N Al In N N In Al N N Al In N N In Al N N Al In N N In Al N N Al In N N In Al N N Al In N", "substrate_atoms": 56, "positions_from_the_learned_potential_A": [[2.79, 1.69, 7.49], [3.72, 3.6, 7.87], [3.72, 6.56, 7.87], [3.05, 5.08, 8.58], [1.34, 5.08, 8.77], [1.48, 1.69, 9.18], [0.05, 6.72, 9.68], [0.05, 3.43, 9.68], [3.82, 5.07, 10.2], [4.01, 1.69, 10.69], [2.27, 1.69, 10.81], [1.5, 3.08, 11.56], [1.5, 0.3, 11.56], [2.6, 5.08, 12.14], [5.2, 1.69, 12.82], [4.11, 3.68, 13.47], [4.11, 6.48, 13.47], [4.88, 5.08, 14.24], [1.39, 5.08, 14.27], [1.11, 1.69, 14.8], [2.62, 0.0, 15.33], [2.62, 3.38, 15.33], [4.13, 5.08, 15.86], [3.85, 1.69, 16.38], [0.36, 1.69, 16.42], [1.13, 3.09, 17.19], [1.13, 0.29, 17.19], [0.04, 5.08, 17.83], [2.66, 1.69, 18.5], [3.75, 3.68, 19.14], [3.75, 6.48, 19.14], [2.98, 5.08, 19.91], [1.23, 5.08, 19.95], [1.51, 1.69, 20.48], [0.0, 0.0, 21.01], [0.0, 3.38, 21.01], [3.73, 5.08, 21.53], [4.0, 1.69, 22.06], [2.26, 1.69, 22.1], [1.49, 3.09, 22.87], [1.49, 0.29, 22.87], [2.58, 5.08, 23.51], [5.23, 1.68, 24.19], [4.13, 3.67, 24.74], [4.11, 6.48, 24.76], [4.89, 5.07, 25.48], [1.39, 5.08, 25.62], [1.16, 1.64, 26.27], [2.66, 0.01, 26.71], [2.66, 3.34, 26.63], [4.07, 5.06, 27.06], [3.94, 1.68, 27.6], [0.39, 1.73, 27.87], [1.09, 3.25, 28.5], [1.13, 0.33, 28.77], [4.95, 5.16, 29.01], [1.24, 4.87, 48.46], [4.43, 4.94, 48.47], [4.48, 1.62, 48.2], [0.97, 1.78, 48.51], [3.59, 3.14, 47.76], [1.71, 3.25, 47.69], [1.69, 0.0, 47.71], [3.85, 0.01, 47.54], [1.29, 3.19, 45.76], [4.35, 3.3, 45.7], [4.39, 6.73, 45.66], [1.01, 0.1, 45.64], [3.63, 1.48, 44.89], [1.76, 1.6, 44.8], [1.71, 5.07, 44.77], [3.89, 5.14, 44.71], [1.29, 1.55, 42.94], [4.36, 1.63, 42.9], [4.38, 5.07, 42.84], [1.01, 5.19, 42.76], [3.63, 6.6, 42.03], [1.76, 6.72, 41.95], [1.74, 3.39, 41.89], [3.91, 3.47, 41.85], [1.29, 6.66, 40.08], [4.36, 6.74, 40.04], [4.38, 3.41, 39.98], [1.01, 3.53, 39.9], [3.63, 4.94, 39.17], [1.76, 5.06, 39.09], [1.74, 1.73, 39.03], [3.91, 1.81, 38.99], [1.29, 5.0, 37.22], [4.36, 5.07, 37.18], [4.38, 1.75, 37.12], [1.01, 1.87, 37.04], [3.63, 3.27, 36.31], [1.76, 3.39, 36.23], [1.74, 0.07, 36.17], [3.91, 0.15, 36.13], [1.28, 3.32, 34.34], [4.34, 3.36, 34.3], [4.38, 0.11, 34.29], [1.01, 0.2, 34.18], [3.64, 1.58, 33.41], [1.78, 1.71, 33.37], [1.71, 5.17, 33.3], [3.88, 5.27, 33.41], [1.27, 1.63, 31.52], [4.34, 1.67, 31.35], [4.32, 5.22, 31.6], [0.97, 5.32, 31.22], [3.63, 6.6, 30.53], [1.82, 0.12, 30.53], [1.84, 3.44, 30.55], [3.91, 3.65, 30.64]], "relaxed_positions_A": [[2.79, 1.69, 7.49], [3.72, 3.6, 7.87], [3.72, 6.56, 7.87], [3.05, 5.08, 8.58], [1.34, 5.08, 8.77], [1.48, 1.69, 9.18], [0.05, 6.72, 9.68], [0.05, 3.43, 9.68], [3.82, 5.07, 10.2], [4.01, 1.69, 10.69], [2.27, 1.69, 10.81], [1.5, 3.08, 11.56], [1.5, 0.3, 11.56], [2.6, 5.08, 12.14], [5.2, 1.69, 12.82], [4.11, 3.68, 13.47], [4.11, 6.48, 13.47], [4.88, 5.08, 14.24], [1.39, 5.08, 14.27], [1.11, 1.69, 14.8], [2.62, 0.0, 15.33], [2.62, 3.38, 15.33], [4.13, 5.08, 15.86], [3.85, 1.69, 16.38], [0.36, 1.69, 16.42], [1.13, 3.09, 17.19], [1.13, 0.29, 17.19], [0.04, 5.08, 17.83], [2.66, 1.69, 18.5], [3.75, 3.68, 19.14], [3.75, 6.48, 19.14], [2.98, 5.08, 19.91], [1.23, 5.08, 19.95], [1.51, 1.69, 20.48], [0.0, 0.0, 21.01], [0.0, 3.38, 21.01], [3.73, 5.08, 21.53], [4.0, 1.69, 22.06], [2.26, 1.69, 22.1], [1.49, 3.09, 22.87], [1.49, 0.29, 22.87], [2.58, 5.08, 23.51], [5.22, 1.68, 24.21], [4.13, 3.67, 24.73], [4.11, 6.48, 24.75], [4.88, 5.07, 25.48], [1.38, 5.08, 25.62], [1.16, 1.64, 26.26], [2.65, 0.01, 26.72], [2.65, 3.34, 26.64], [4.07, 5.06, 27.06], [3.94, 1.69, 27.58], [0.39, 1.73, 27.87], [1.09, 3.25, 28.49], [1.13, 0.33, 28.76], [4.95, 5.16, 29.01], [1.25, 4.87, 48.47], [4.43, 4.94, 48.48], [4.49, 1.62, 48.2], [0.97, 1.78, 48.52], [3.59, 3.15, 47.77], [1.72, 3.25, 47.69], [1.7, 0.01, 47.72], [3.85, 0.02, 47.55], [1.29, 3.19, 45.76], [4.36, 3.31, 45.7], [4.39, 6.73, 45.66], [1.01, 0.11, 45.64], [3.63, 1.49, 44.89], [1.76, 1.6, 44.8], [1.72, 5.07, 44.78], [3.89, 5.15, 44.71], [1.3, 1.56, 42.94], [4.37, 1.64, 42.9], [4.39, 5.08, 42.85], [1.01, 5.2, 42.76], [3.63, 6.6, 42.04], [1.77, 6.72, 41.95], [1.75, 3.4, 41.89], [3.91, 3.48, 41.86], [1.3, 6.66, 40.08], [4.37, 6.74, 40.05], [4.39, 3.41, 39.99], [1.01, 3.53, 39.9], [3.63, 4.94, 39.18], [1.77, 5.06, 39.09], [1.75, 1.73, 39.03], [3.91, 1.81, 39.0], [1.3, 5.0, 37.22], [4.37, 5.08, 37.19], [4.39, 1.75, 37.13], [1.01, 1.87, 37.04], [3.63, 3.28, 36.32], [1.77, 3.4, 36.23], [1.75, 0.07, 36.17], [3.91, 0.15, 36.14], [1.29, 3.32, 34.34], [4.35, 3.36, 34.31], [4.38, 0.11, 34.3], [1.01, 0.21, 34.18], [3.64, 1.57, 33.41], [1.78, 1.71, 33.37], [1.72, 5.18, 33.3], [3.89, 5.27, 33.41], [1.28, 1.63, 31.52], [4.35, 1.66, 31.34], [4.31, 5.21, 31.6], [0.97, 5.32, 31.22], [3.62, 6.59, 30.52], [1.82, 0.11, 30.53], [1.85, 3.44, 30.55], [3.92, 3.64, 30.64]], "largest_force_eV_per_A": 0.064}, "run_times": ["structure search with the learned potential PET-MAD and D3 (112 atoms): 249 s on 16 vCPUs (AMD EPYC).", "r²SCAN+rVV10 potentials and edges of a bulk crystal in our DFT code, 2 runs (8 to 28 atoms): 5 to 8 s each on 16 vCPUs (AMD EPYC).", "HSE06 band edges of a bulk crystal in our DFT code (28 atoms): 22 s on 60 vCPUs (AMD EPYC).", "HSE06 band edges of a bulk crystal in our DFT code (8 atoms): 9 s on 16 vCPUs (AMD EPYC).", "r²SCAN+rVV10 relaxation of a slab in our DFT code, 3 runs (56 to 112 atoms): 60 to 185 s each on 16 vCPUs (AMD EPYC).", "r²SCAN+rVV10 single point of a slab in our DFT code, 3 runs (56 to 112 atoms): 15 to 223 s each on 16 vCPUs (AMD EPYC, Intel Xeon)."]}